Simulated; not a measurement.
{"material": "I-42d AgAlS₂(101) on Fd-3m Ge(110)", "family": "junctions of semiconductors and insulators", "design": {"substrate": "Ge", "film": "AgAlS2", "fit": 1}, "method": "One abrupt interface between two stoichiometric slabs in vacuum, at 0 K, with the film strained to the substrate. Indices are on the axes of each space group's standard setting. Each crystal was relaxed beforehand in r²SCAN+rVV10 in VASP. The learned potential PET-MAD ranked its faces and endings, and with D3 chose the arrangement, and but for magnetic metals and some other magnets set the film's thinning and inner displacements and each slab's far face, which DFT holds as they are. r²SCAN+rVV10 in our DFT code (PAW, 480 eV, dipole correction) relaxed up to 6 Å on each side of the interface, and the same atoms of each slab alone, for up to three pairs of endings. The values are those of the pair with the highest work of separation less the cost of its two cuts, which is the potential's less what the bare slabs gain in DFT. Band edges are those of the unstrained bulk crystals in HSE06, plus any spin–orbit shift from r²SCAN in VASP, lined up by the atoms' potentials in each slab's middle, and followed to the interface along any field there.", "check_against_measurements": {"summary": "The valence offsets were compared with published measurements on 103 pairs, whatever face was measured, and the conduction offsets on 40, many of them derived from measured gaps. They were 0.91 and 0.93 eV off (root mean square). Half of the valence offsets were within 0.38 eV, but 19 missed by over 1 eV, and the worst by 3.9 eV. Sorted afterwards, those with a face that is said to be made neutral by a partly filled plane, or with a warning of a field, did no better than predicting no change, and those with a gap of over 6 eV were about 1.2 eV off. The work and the dipole are unchecked. About a fifth of the library was added after this comparison: most of its magnets, ordered alloys and semimetals, every crystal of over 24 atoms, and those with Pr, Nd or a noble gas.", "properties": {"valence offset": {"bar": "missed, with a mean error in a change of 0.92 eV, against a bar of 0.35 and 1.76 for predicting no change", "least_change_taken_as_resolved": "0.95 eV"}, "conduction offset": {"bar": "missed, with a mean error in a change of 0.70 eV, against a bar of 0.35 and 1.42 for predicting no change", "least_change_taken_as_resolved": "0.95 eV"}}}, "known_limit": "Our DFT code often warns that a k-mesh, which is shifted off Γ, lacks the crystal's symmetry. For 107 bulk crystals with that warning, the HSE06 gaps were within 0.1 eV of VASP's. Its effect on the slabs is untested.", "warnings": ["Nothing tests how far the two crystals would react in time, or whether this interface could be grown. Other faces, endings or oxygen contents can give very different values."], "caution": "Some of these results are doubtful; see the notes after them.", "substrate": {"formula": "Ge", "space_group": "Fd-3m", "lattice_lengths_A": [5.658, 5.658, 5.658], "face": "(110)", "cells_in_the_ending": 1, "outer_planes_before_relaxing": "Ge₂, Ge₂ at 2.0 Å", "hse06_gap_eV": 0.67, "r2scan_rvv10_gap_without_spin_orbit_coupling_eV": 0.44, "spin_orbit_coupling_included": true, "bare_ionisation_energy_eV": 4.73, "bare_electron_affinity_eV": 4.06}, "film": {"formula": "AgAlS2", "space_group": "I-42d", "lattice_lengths_A": [5.707, 5.707, 10.278], "face": "(101)", "cells_in_the_ending": 1, "outer_planes_before_relaxing": "Ag, S at 0.6 Å, Ag at 1.2 Å, S at 2.1 Å", "on_the_relaxed_bare_face": "each element's outermost atom lies at a depth of 0.0 Å for S, 0.4 Å for Ag and 2.0 Å for Al", "note": "The lattice lengths are the unstrained crystal's, and the bare levels the strained film's.", "hse06_gap_eV": 3.19, "r2scan_rvv10_gap_without_spin_orbit_coupling_eV": 2.51, "spin_orbit_coupling_included": true, "bare_ionisation_energy_eV": 6.65, "bare_electron_affinity_eV": 3.46}, "fit": "2 cells of AgAlS₂(101) on 3 of Ge(110), with [010] along [001], in 67.9 Å² and 136 atoms; the film is strained by +2.1% and −0.9% in the plane and −0.4% along its normal", "values": {"valence_offset_eV": -1.62, "conduction_offset_eV": 0.9, "work_of_separation_J_per_m2": 1.05, "shortest_distance_across_A": 2.33, "interface_dipole_eV": 0.3, "alignment": "straddling (type I), with the lower conduction edge in Ge and the higher valence edge in Ge"}, "standard_errors": {}, "definitions": {"valence_offset_eV": "The film's valence edge less the substrate's.", "conduction_offset_eV": "The film's conduction edge less the substrate's.", "work_of_separation_J_per_m2": "The energy to part the interface into two relaxed slabs, with the film still strained.", "shortest_distance_across_A": "The shortest distance between an atom of the substrate and one of the film.", "interface_dipole_eV": "How far joining raises the film's levels against the substrate's, from where a common vacuum level puts them."}, "search": ["the learned potential PET-MAD, with D3's dispersion, relaxed 32 placings of 2 pairs of endings, and has a work of separation of 1.17 J/m² for this one", "Ge ends, before relaxing and in one cell of its face, in Ge₂, Ge₂ at 2.0 Å", "AgAlS₂ ends, before relaxing and in one cell of its face, in Ag, S at 0.6 Å, Ag at 1.2 Å, S at 2.1 Å", "the far face of Ge, away from the interface, is capped with hydrogen, which the count of atoms includes"], "other_endings": ["in the same DFT with AgAlS₂ ending in S, Al at 0.4 Å, S at 1.0 Å, Al at 1.7 Å, which ranks 0.10 J/m² behind: valence offset −2.09 eV, conduction offset +0.43 eV, dipole +0.19 eV and work of separation 0.96 J/m², with a bare ionisation energy of 7.01 eV for AgAlS₂ and S–Ge nearest across (its joined cell's furthest atom, of S, moved 0.54 Å)"], "bonding": "shortest distance across 2.33 Å (S–Ge, the film's atom first); contacts within 1.17 times their covalent radii and 0.7 Å of both atoms' shortest: S–Ge 2.9 per nm² at 2.33–2.37 Å, Ag–Ge 10.3 per nm² at 2.60–2.81 Å", "structure": {"cell_A": [[0.0, 5.658, 0.0], [-12.002, 0.0, 0.0], [0.0, 0.0, 56.0]], "symbols": "Ge Ge Ge Ge Ge Ge Ge Ge Ge Ge Ge Ge Ge Ge Ge Ge Ge Ge Ge Ge Ge Ge H H Ge Ge Ge Ge Ge Ge Ge Ge Ge Ge Ge Ge Ge Ge Ge Ge Ge Ge Ge Ge Ge Ge H H Ge Ge Ge Ge Ge Ge Ge Ge Ge Ge Ge Ge Ge Ge Ge Ge Ge Ge Ge Ge Ge Ge H H S Al S Al S Ag S Ag S Al S Al S Ag S Ag S Al S Al S Ag S Ag S Al S Al S Ag S Ag S Al S Al S Ag S Ag S Al S Al S Ag S Ag S Al S Al S Ag S Ag S Al S Al S Ag S Ag", "substrate_atoms": 72, "positions_from_the_learned_potential_A": [[-6.0, 4.23, 8.37], [-8.0, 2.85, 8.37], [-8.0, 1.42, 10.34], [-6.0, 0.0, 10.34], [-6.0, 4.25, 12.34], [-8.0, 2.83, 12.35], [-8.0, 1.41, 14.35], [-6.0, 5.66, 14.35], [-6.0, 4.24, 16.35], [-8.0, 2.83, 16.35], [-8.0, 1.41, 18.35], [-6.0, 0.0, 18.35], [-6.0, 4.24, 20.35], [-8.0, 2.83, 20.35], [-8.0, 1.41, 22.35], [-6.0, 5.66, 22.35], [-5.98, 4.23, 24.34], [-8.02, 2.84, 24.33], [-8.0, 1.37, 26.28], [-5.98, 0.02, 26.31], [-6.1, 4.43, 28.41], [-7.83, 2.63, 28.33], [-6.0, 5.14, 7.13], [-7.99, 1.94, 7.13], [-2.0, 4.23, 8.37], [-4.0, 2.85, 8.37], [-4.0, 1.42, 10.34], [-2.0, 0.0, 10.34], [-2.0, 4.25, 12.34], [-4.0, 2.83, 12.35], [-4.0, 1.41, 14.35], [-2.0, 5.66, 14.35], [-2.0, 4.24, 16.35], [-4.0, 2.83, 16.35], [-4.0, 1.41, 18.35], [-2.0, 0.0, 18.35], [-2.0, 4.24, 20.35], [-4.0, 2.83, 20.35], [-4.0, 1.41, 22.35], [-2.0, 5.66, 22.35], [-2.01, 4.24, 24.33], [-4.0, 2.8, 24.38], [-4.0, 1.49, 26.46], [-2.03, 0.0, 26.3], [-1.87, 4.42, 28.37], [-3.98, 3.15, 28.43], [-2.0, 5.14, 7.13], [-3.99, 1.94, 7.13], [-10.0, 4.23, 8.37], [-12.0, 2.85, 8.37], [-12.0, 1.42, 10.34], [-10.0, 0.0, 10.34], [-10.0, 4.25, 12.34], [-12.0, 2.83, 12.35], [0.0, 1.41, 14.35], [-10.0, 5.66, 14.35], [-10.0, 4.24, 16.35], [0.0, 2.83, 16.35], [0.0, 1.41, 18.35], [-10.0, 0.0, 18.35], [-10.0, 4.24, 20.35], [0.0, 2.83, 20.35], [0.0, 1.41, 22.35], [-10.0, 5.66, 22.35], [-10.01, 4.27, 24.39], [-12.0, 2.82, 24.37], [-0.02, 1.38, 26.37], [-10.01, 5.6, 26.48], [-10.0, 3.86, 28.35], [-0.18, 2.61, 28.49], [-10.0, 5.14, 7.13], [-11.99, 1.94, 7.13], [-11.41, 1.52, 48.87], [-9.8, 0.52, 47.85], [-7.78, 1.35, 48.09], [-6.05, 0.14, 47.33], [-10.23, 4.29, 46.78], [-8.21, 2.85, 46.1], [-6.52, 4.65, 45.41], [-10.66, 0.19, 44.81], [-8.69, 1.57, 43.95], [-6.96, 0.16, 43.54], [-11.12, 4.14, 42.92], [-9.27, 2.99, 42.31], [-7.55, 4.39, 41.9], [-11.56, 0.18, 41.06], [-9.69, 1.8, 40.43], [-7.83, 0.17, 39.81], [-11.86, 4.39, 38.98], [-10.14, 2.99, 38.57], [-8.29, 4.14, 37.95], [-6.44, 2.99, 37.34], [-10.72, 1.56, 36.93], [-8.73, 0.18, 36.09], [-6.86, 1.8, 35.46], [-11.03, 2.98, 34.84], [-9.07, 4.38, 34.07], [-7.32, 2.99, 33.64], [-11.51, 1.27, 33.01], [-9.63, 0.16, 32.41], [-7.87, 1.5, 32.07], [-11.93, 2.79, 31.08], [-9.93, 4.45, 30.65], [-7.33, 3.89, 30.75], [-5.41, 4.35, 48.87], [-3.8, 3.35, 47.85], [-1.78, 4.18, 48.09], [-0.05, 2.97, 47.33], [-4.23, 1.46, 46.78], [-2.21, 0.02, 46.1], [-0.52, 1.82, 45.41], [-4.66, 3.02, 44.81], [-2.69, 4.39, 43.95], [-0.96, 2.99, 43.54], [-5.12, 1.31, 42.92], [-3.27, 0.16, 42.31], [-1.54, 1.56, 41.9], [-5.56, 3.01, 41.06], [-3.69, 4.63, 40.43], [-1.83, 3.0, 39.81], [-5.86, 1.57, 38.98], [-4.14, 0.16, 38.57], [-2.29, 1.31, 37.95], [-0.44, 0.16, 37.34], [-4.72, 4.39, 36.93], [-2.73, 3.01, 36.09], [-0.86, 4.63, 35.46], [-5.03, 0.1, 34.75], [-3.1, 1.6, 33.95], [-1.4, 0.14, 33.6], [-5.57, 4.17, 32.79], [-3.68, 3.01, 32.23], [-1.91, 4.41, 31.91], [-6.56, 0.86, 29.92], [-4.0, 1.8, 30.33], [-1.52, 0.73, 29.97]], "relaxed_positions_A": [[-6.0, 4.23, 8.37], [-8.0, 2.85, 8.37], [-8.0, 1.42, 10.34], [-6.0, 0.0, 10.34], [-6.0, 4.25, 12.34], [-8.0, 2.83, 12.35], [-8.0, 1.41, 14.35], [-6.0, 5.66, 14.35], [-6.0, 4.24, 16.35], [-8.0, 2.83, 16.35], [-8.0, 1.41, 18.35], [-6.0, 0.0, 18.35], [-6.0, 4.24, 20.35], [-8.0, 2.83, 20.35], [-8.0, 1.41, 22.35], [-6.0, 5.66, 22.35], [-5.98, 4.23, 24.34], [-8.02, 2.84, 24.34], [-8.0, 1.34, 26.28], [-5.98, 0.02, 26.31], [-6.1, 4.45, 28.42], [-7.83, 2.68, 28.28], [-6.0, 5.14, 7.13], [-7.99, 1.94, 7.13], [-2.0, 4.23, 8.37], [-4.0, 2.85, 8.37], [-4.0, 1.42, 10.34], [-2.0, 0.0, 10.34], [-2.0, 4.25, 12.34], [-4.0, 2.83, 12.35], [-4.0, 1.41, 14.35], [-2.0, 5.66, 14.35], [-2.0, 4.24, 16.35], [-4.0, 2.83, 16.35], [-4.0, 1.41, 18.35], [-2.0, 0.0, 18.35], [-2.0, 4.24, 20.35], [-4.0, 2.83, 20.35], [-4.0, 1.41, 22.35], [-2.0, 5.66, 22.35], [-2.01, 4.24, 24.33], [-4.0, 2.81, 24.37], [-4.0, 1.51, 26.46], [-2.03, 0.02, 26.31], [-1.86, 4.37, 28.34], [-3.99, 3.14, 28.45], [-2.0, 5.14, 7.13], [-3.99, 1.94, 7.13], [-10.0, 4.23, 8.37], [-12.0, 2.85, 8.37], [-12.0, 1.42, 10.34], [-10.0, 0.0, 10.34], [-10.0, 4.25, 12.34], [-12.0, 2.83, 12.35], [0.0, 1.41, 14.35], [-10.0, 5.66, 14.35], [-10.0, 4.24, 16.35], [0.0, 2.83, 16.35], [0.0, 1.41, 18.35], [-10.0, 0.0, 18.35], [-10.0, 4.24, 20.35], [0.0, 2.83, 20.35], [0.0, 1.41, 22.35], [-10.0, 5.66, 22.35], [-10.02, 4.25, 24.38], [-12.0, 2.82, 24.37], [-0.02, 1.39, 26.37], [-10.02, 5.6, 26.46], [-10.01, 3.87, 28.34], [-0.16, 2.6, 28.5], [-10.0, 5.14, 7.13], [-11.99, 1.94, 7.13], [-11.42, 1.51, 48.87], [-9.8, 0.52, 47.84], [-7.78, 1.35, 48.09], [-6.05, 0.13, 47.32], [-10.23, 4.29, 46.78], [-8.22, 2.84, 46.09], [-6.52, 4.65, 45.4], [-10.66, 0.19, 44.81], [-8.69, 1.56, 43.94], [-6.97, 0.16, 43.53], [-11.12, 4.14, 42.91], [-9.28, 2.99, 42.3], [-7.55, 4.39, 41.89], [-11.56, 0.18, 41.06], [-9.7, 1.8, 40.43], [-7.83, 0.17, 39.8], [-11.86, 4.39, 38.97], [-10.14, 2.99, 38.56], [-8.29, 4.14, 37.94], [-6.45, 2.99, 37.33], [-10.72, 1.56, 36.92], [-8.74, 0.18, 36.09], [-6.87, 1.8, 35.46], [-11.02, 2.98, 34.83], [-9.06, 4.38, 34.05], [-7.32, 2.99, 33.63], [-11.51, 1.27, 33.02], [-9.64, 0.16, 32.39], [-7.88, 1.5, 32.04], [-11.94, 2.8, 31.1], [-9.93, 4.44, 30.64], [-7.3, 3.91, 30.75], [-5.42, 4.34, 48.87], [-3.8, 3.35, 47.84], [-1.78, 4.18, 48.09], [-0.05, 2.96, 47.32], [-4.23, 1.46, 46.78], [-2.21, 0.02, 46.09], [-0.52, 1.82, 45.4], [-4.66, 3.01, 44.81], [-2.69, 4.39, 43.94], [-0.97, 2.99, 43.53], [-5.12, 1.31, 42.91], [-3.27, 0.16, 42.3], [-1.55, 1.56, 41.89], [-5.56, 3.01, 41.06], [-3.69, 4.63, 40.43], [-1.83, 3.0, 39.8], [-5.86, 1.56, 38.97], [-4.14, 0.16, 38.56], [-2.29, 1.31, 37.94], [-0.45, 0.16, 37.33], [-4.72, 4.39, 36.92], [-2.73, 3.01, 36.09], [-0.86, 4.63, 35.46], [-5.04, 0.09, 34.74], [-3.1, 1.59, 33.94], [-1.4, 0.13, 33.59], [-5.56, 4.16, 32.78], [-3.67, 2.99, 32.22], [-1.92, 4.41, 31.89], [-6.54, 0.91, 29.92], [-3.99, 1.76, 30.32], [-1.48, 0.71, 29.96]], "largest_force_eV_per_A": 0.043}, "notes_on_the_results": {"warnings": ["The joined cell has next to no gap in r²SCAN, so the offsets depend on how the states there are filled.", "The joined cell has rearranged, moving an atom of Ag in AgAlS₂ by 1.5 Å, and another search could end elsewhere."]}, "run_times": ["structure search with the learned potential PET-MAD and D3 (136 atoms): 196 s on 16 vCPUs (Intel Xeon).", "r²SCAN+rVV10 potentials and edges of a bulk crystal in our DFT code, 2 runs (2 to 8 atoms): 3 to 5 s each on 16 vCPUs (AMD EPYC).", "HSE06 band edges of a bulk crystal in our DFT code, 2 runs (2 to 8 atoms): 4 to 9 s each on 16 vCPUs (AMD EPYC).", "r²SCAN+rVV10 relaxation of a slab in our DFT code, 5 runs (64 to 136 atoms): 48 to 338 s each on 16 vCPUs (AMD EPYC).", "r²SCAN+rVV10 single point of a slab in our DFT code, 5 runs (64 to 136 atoms): 20 to 181 s each on 16 vCPUs (AMD EPYC)."]}